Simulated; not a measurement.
{"formula": "In2S", "space_group": "P31m", "property": "orbital make-up of the electronic states", "method": {"name": "r²SCAN+rVV10, with Löwdin's projections of the states", "program": "our DFT code", "known_error": "In our tests on 61 crystals, our DFT code and VASP agreed within 0.05 eV on a centre and 1 point on a share nine times in ten, but another choice of orbitals often changes a share by 10 to 60% of itself, and typically moves a centre by 0.1 eV, or by 0.3 for an early metal's d and 0.7 for a metal's p."}, "notes": ["Our DFT code projects the states on free atoms' orbitals, made orthogonal by Löwdin's method, and our own script averages over energy, so counts and shares are approximate.", "A shell's centre is the mean energy of the middle 80% of its filled states, over all its element's atoms, and its marks are the means around their 10% and 90% points. Its count includes its share of the bonds, so a formally empty shell has one too.", "Energies are from the Fermi level, and states are counted down to −17 eV. A shell may have gaps between its marks, so its centre is a mean and needn't be a level. Weight in a distant band can pull a mark far out, and the centre too.", "Densities of states are of both spins, and are converged to about 5%, except beside narrow peaks and in dips. Those at the Fermi level are averaged over about 0.1 eV, so beside a steep edge they take in its tail.", "The rest of the states lies in shells that aren't named, such as most elements' outer s, or in no orbital, as between the atoms.", "These states are calculated without spin–orbit coupling, which would split In 5p."], "values": {"filled_shells": {"In 5s": {"electrons_per_atom": 1.4, "centre_eV": -4.44, "lower_mark_eV": -7.9, "upper_mark_eV": -0.8}, "In 5p": {"electrons_per_atom": 1.4, "centre_eV": null, "lower_mark_eV": null, "upper_mark_eV": -1.2}, "S 3p": {"electrons_per_atom": 4.6, "centre_eV": -3.92, "lower_mark_eV": -6.5, "upper_mark_eV": -1.7}}, "states_at_the_fermi_level_per_eV_per_atom": 0.11, "mean_states_per_eV_per_atom_in_ranges_from_the_fermi_level": {"−1.5 to 0 eV": 0.32, "−0.3 to 0 eV": 0.18, "0 to 0.3 eV": 0.087, "0 to 1.5 eV": 0.34}, "shares_at_the_fermi_level_percent": {"In 5p": 39, "In 5s": 36, "S 3p": 18, "the rest": 7}, "states_at_the_fermi_level_per_eV_per_atom_of_its_element": {"In 5s": 0.062, "In 5p": 0.067, "S 3p": 0.062}}, "structure": {"cell": {"a": 6.62, "c": 5.867}, "sites": [["In", "3c", 0.2916, 0, 0], ["In", "3c", 0.6303, 0, 0.4122], ["S", "1a", 0, 0, 0.5993], ["S", "2b", "1/3", "2/3", 0.7488]], "relaxed_in": "r²SCAN+rVV10", "starting_structure": "a guess, made by putting other elements into another crystal's structure, and relaxing or resizing it with learned potentials"}, "ground_state": {"method": "r²SCAN+rVV10", "program": "our DFT code", "energy_above_hull_meV_per_atom": 79, "magnetic_order": "none"}, "notes_on_the_results": {"notes": ["Part of In 5p lies far down, among the s bands, which pull its lower mark down to −12.4 eV, and can pull its centre too, which comes out at −4.76 eV, so neither is given as a value.", "Within 1.5 eV of the Fermi level the density of states, per eV and atom and averaged over about 0.1 eV, is highest (0.53) at −1.25 eV. It stays above half of that from −1.83 to −0.28 eV. Within 1.5 eV of the Fermi level it is lowest (0.071) at +0.10 eV.", "The remaining notes are on the crystal's structure and ground state.", "The crystal's relaxation began in space group P3 with 9 atoms in the primitive cell, and ended within 0.03 Å of the higher symmetry of space group P31m."]}, "run_times": {"this_property": ["Our DFT code, r²SCAN+rVV10 single point with density of states (9 atoms, 6×6×6 k-mesh, 1,584-point k-mesh for the density of states): 31 s on 16 vCPUs (AMD EPYC)."]}}